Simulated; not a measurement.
{"material": "amorphous Si₁₀As₆Te₆₂.₂Se₂₁.₈", "family": "chalcogenide glasses", "design": {"Ge": 0, "As": 6, "Sb": 0, "Si": 10, "Ga": 0, "chalcogens": {"Te": 74, "Se": 26}}, "nominal_atomic_percent": {"Si": 10, "As": 6, "Te": 62.16, "Se": 21.84}, "method": "One small cell of this glass, which a learned potential quenched from the melt. r²SCAN-D3 in the DFT code relaxed the atoms without spin, in a cell whose volume the potential had set, and HSE06 was run on the result. A gap lies between a cell's highest filled and lowest empty levels at Γ. The gap without tail states leaves about four orbitals per hundred atoms out of each band. The formation energy is from the elements' crystals, with no correction. The quench is many orders of magnitude faster than any real melt's, and the glass has no hydrogen or pores, so a deposited film may be denser or lighter. This composition may crystallise or unmix when it is really melted. In tests r²SCAN-D3 lowered the potential's resting cells by 20 to 75 meV/atom, so the potential's structures are approximate.", "check_against_measurements": "None of these values has been checked against measurements.", "atoms_in_the_cell": {"As": 6, "Se": 18, "Si": 8, "Te": 51}, "shows_crystalline_order": false, "formation_energy_ev_per_atom": 0.004, "r2scan_gap_ev": 0.272, "r2scan_gap_without_tail_states_ev": 1.039, "hse06_gap_ev": 0.351, "hse06_gap_without_tail_states_ev": 1.399, "relaxation": {"converged": true, "steps": 23, "energy_change_ev": -2.703, "largest_force_left_ev_per_angstrom": 0.057}, "structure_from_the_learned_potential": {"cubic_cell_side_angstrom": 14.235, "positions_angstrom": {"As": [[12.378, 0.895, 7.67], [10.251, 13.828, 4.788], [1.568, 0.808, 0.312], [3.436, 9.176, 12.616], [9.312, 14.012, 8.893], [4.407, 12.113, 9.587]], "Se": [[9.974, 10.48, 9.662], [10.672, 4.34, 2.388], [7.403, 5.633, 2.902], [9.769, 5.335, 5.915], [6.982, 1.052, 14.05], [10.354, 7.955, 3.616], [8.55, 8.852, 6.635], [11.969, 13.133, 6.335], [3.557, 14.054, 13.581], [0.057, 4.251, 0.886], [13.738, 5.869, 4.235], [3.684, 8.013, 0.476], [7.272, 9.62, 2.365], [10.146, 1.792, 7.837], [2.014, 11.727, 6.856], [4.624, 3.05, 11.964], [0.717, 1.695, 12.451], [5.783, 12.992, 2.728]], "Si": [[10.283, 7.573, 5.863], [9.538, 5.829, 3.693], [4.804, 1.71, 13.84], [8.52, 4.096, 1.626], [8.878, 8.625, 8.886], [13.354, 2.909, 13.536], [5.61, 11.01, 1.635], [8.307, 10.385, 0.46]], "Te": [[6.011, 5.84, 8.316], [5.059, 3.788, 6.63], [13.606, 11.613, 9.298], [13.27, 2.779, 5.987], [8.068, 4.645, 9.658], [10.117, 6.551, 9.634], [2.182, 8.867, 9.008], [0.149, 12.825, 0.55], [4.546, 11.432, 7.025], [11.212, 13.841, 10.791], [8.392, 4.503, 13.363], [1.446, 0.74, 9.191], [3.249, 10.212, 1.915], [9.948, 1.671, 12.113], [0.168, 8.085, 3.185], [14.131, 13.231, 3.287], [2.202, 6.882, 7.096], [3.367, 1.726, 3.881], [0.835, 9.684, 12.71], [3.248, 13.164, 3.22], [12.96, 1.496, 3.081], [4.034, 3.266, 1.46], [12.014, 4.138, 11.799], [9.828, 12.4, 0.801], [3.243, 7.098, 11.005], [3.634, 6.139, 3.375], [6.28, 0.117, 6.294], [6.958, 11.597, 9.956], [1.742, 4.493, 4.561], [4.046, 5.184, 13.348], [4.625, 0.501, 9.597], [0.118, 6.667, 14.042], [1.806, 0.046, 6.48], [2.044, 3.452, 8.705], [7.663, 1.785, 2.205], [12.218, 9.592, 10.616], [13.748, 4.412, 8.286], [7.238, 7.023, 13.377], [8.247, 12.495, 5.875], [7.404, 2.61, 5.781], [10.824, 11.717, 3.251], [7.45, 0.889, 10.452], [1.152, 12.133, 11.336], [12.421, 8.108, 7.094], [13.579, 9.792, 5.212], [6.288, 11.249, 13.451], [6.541, 8.815, 9.808], [3.933, 8.092, 5.32], [11.703, 1.312, 0.387], [9.509, 8.586, 13.431], [14.175, 5.912, 11.348]]}}, "structure_relaxed_by_dft": {"cubic_cell_side_angstrom": 14.235, "positions_angstrom": {"As": [[12.277, 1.163, 7.658], [10.378, 13.803, 4.677], [1.618, 0.935, 0.318], [2.93, 8.903, 12.616], [9.184, 14.161, 8.608], [4.267, 12.168, 9.572]], "Se": [[9.807, 10.426, 9.694], [10.824, 4.217, 2.573], [7.61, 5.57, 2.978], [9.824, 5.27, 6.09], [7.078, 1.105, 14.038], [10.478, 7.878, 3.835], [8.44, 8.777, 6.702], [11.843, 13.283, 6.579], [3.685, 14.218, 13.779], [0.121, 4.518, 0.297], [13.873, 6.438, 3.66], [3.5, 7.936, 0.485], [7.319, 9.508, 2.53], [10.039, 2.064, 7.781], [1.984, 11.699, 6.628], [4.738, 3.192, 11.974], [0.88, 1.706, 12.381], [6.046, 12.918, 2.579]], "Si": [[10.231, 7.524, 6.081], [9.707, 5.719, 3.856], [4.925, 1.917, 13.885], [8.687, 4.007, 1.7], [8.609, 8.584, 8.995], [13.378, 3.001, 13.121], [5.742, 10.895, 1.58], [8.474, 10.244, 0.673]], "Te": [[5.43, 5.535, 8.048], [4.907, 3.432, 5.957], [13.481, 11.044, 9.622], [13.483, 2.622, 5.609], [7.318, 4.859, 9.864], [9.695, 6.423, 9.681], [2.045, 8.748, 9.178], [0.221, 12.923, 0.528], [4.498, 11.466, 7.055], [11.276, 13.694, 10.341], [8.696, 4.542, 13.459], [1.258, 0.736, 9.095], [3.282, 10.401, 1.732], [10.13, 1.403, 12.021], [0.226, 8.835, 3.621], [0.469, 13.087, 3.373], [2.19, 7.044, 7.032], [3.716, 1.661, 3.622], [0.323, 9.403, 13.091], [3.659, 13.033, 3.493], [13.157, 1.218, 3.291], [4.009, 3.506, 1.385], [12.159, 3.85, 11.079], [9.871, 12.338, 0.934], [3.103, 6.777, 11.077], [3.924, 6.484, 3.566], [6.585, 0.008, 6.445], [6.83, 11.613, 9.864], [1.783, 5.052, 4.473], [4.695, 5.457, 13.302], [4.646, 0.545, 9.515], [13.157, 6.64, 13.744], [1.54, 14.209, 6.353], [2.194, 3.31, 8.813], [7.708, 1.728, 2.205], [11.685, 9.664, 11.371], [0.095, 4.956, 8.098], [7.46, 6.952, 13.501], [8.285, 12.388, 5.242], [7.508, 2.581, 5.838], [11.059, 11.626, 3.322], [7.351, 0.647, 10.419], [0.862, 11.891, 11.716], [12.346, 7.927, 7.415], [13.123, 10.032, 5.86], [6.529, 10.901, 13.44], [6.229, 8.799, 9.771], [4.353, 8.361, 5.531], [11.624, 1.584, 0.067], [9.914, 8.434, 13.978], [13.728, 6.128, 10.922]]}}, "run_times": ["a learned potential's quench at 0.5 K/ps in LAMMPS, 4 melts to a run, 4 runs (399 to 401 atoms): 3,768 to 8,139 s each on 4 vCPUs (AMD EPYC, Intel Xeon).", "a learned potential's quench of 6 small cells in LAMMPS (78 atoms): 182 s on 4 vCPUs (AMD EPYC).", "r²SCAN-D3 relaxation, 6 runs (77 to 83 atoms): 154 to 567 s each on 16 vCPUs (AMD EPYC).", "r²SCAN-D3 single point, 6 runs (77 to 83 atoms): 8 to 24 s each on 16 vCPUs (AMD EPYC, Intel Xeon).", "HSE06 single point, 6 runs (77 to 83 atoms): 49 to 77 s each on 16 vCPUs (Intel Xeon)."]}